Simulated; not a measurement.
{"material": "P2₁/c MoO₂(010) on F-43m GaP(110)", "family": "metals on semiconductors and insulators", "design": {"substrate": "GaP", "film": "MoO2", "fit": 1}, "method": "One abrupt interface between two stoichiometric slabs in vacuum, at 0 K, with the film strained to the substrate. Indices are on the axes of each space group's standard setting. Each crystal was relaxed beforehand in r²SCAN+rVV10 in VASP. The learned potential PET-MAD ranked its faces and endings, and with D3 chose the arrangement, and but for magnetic metals and some other magnets set the film's thinning and inner displacements and each slab's far face, which DFT holds as they are. r²SCAN+rVV10 in our DFT code (PAW, 480 eV, dipole correction) relaxed up to 6 Å on each side of the interface, and the same atoms of each slab alone, for up to three pairs of endings. The values are those of the pair with the highest work of separation less the cost of its two cuts, which is the potential's less what the bare slabs gain in DFT. Band edges are those of the unstrained bulk crystals in HSE06, plus any spin–orbit shift from r²SCAN in VASP, lined up by the atoms' potentials in each slab's middle, and followed to the interface along any field there.", "check_against_measurements": {"summary": "The barriers were compared with published measurements on 249 pairs, whatever face was measured and with a pair's two barriers related by its measured gap, and were 0.45 eV off for electrons and 0.53 for holes (root mean square), with the largest misses on wide gaps. Their differences between two substrates under one metal beat predicting none, though for electrons only narrowly without the gaps of over 5 eV, but those between two metals on one substrate didn't: they were 0.44 eV off against 0.38, though 70% of those measured at 0.2 eV or more had the right sign. The works were compared with those of 62 pairs, mostly from liquid drops on ceramics or glass and then raised by 28% (the median by which the solid metals' calculated surface energies exceed their liquids' measured surface tensions), and were 0.76 J/m² too high on average, most of all on nitrides, SiC and diamond, and their differences were worse than predicting none (1.04 against 0.54 J/m²). The dipole is unchecked. Where two metals' barriers were calculated to differ by 0.65 eV or more, the measured difference was typically a third of that, so a ranking of metals is the calculation's, and may not hold in real contacts. The 25 electron barriers that were calculated at 0.6 eV or less, with 1.5 eV or more for holes, were 0.5 eV too low on average. About a fifth of the library was added after this comparison: most of its magnets, ordered alloys and semimetals, every crystal of over 24 atoms, and those with Pr, Nd or a noble gas. Eleven electron barriers with those metals, seven of them Cr's, were then 0.77 eV off, or 0.43 without Cr on BN, which was 2.2 eV too low. Three more were stopped unfinished.", "properties": {"electron barrier": {"bar": "missed, with an error in a change of substrate of 0.63 eV, against a bar of 0.40 and 1.31 for predicting no change", "least_change_taken_as_resolved": "0.65 eV"}, "hole barrier": {"bar": "missed, with an error in a change of substrate of 0.80 eV, against a bar of 0.40 and 1.71 for predicting no change", "least_change_taken_as_resolved": "0.8 eV"}}, "failed": {"a barrier's change between two metals on one substrate": "an error of 0.44 eV, against a bar of 0.40 and 0.38 for predicting no change", "work of separation": "an error in a change of 1.04 J/m², against a bar of 0.45 and 0.54 for predicting no change"}}, "known_limit": "Against measurements of liquid metals on crystals with a gap, this method's works of separation did worse than predicting no change. They are those of ideal, clean faces, and can be many times the measured ones, above all on diamond, SiC and nitrides. Our DFT code often warns that a k-mesh, which is shifted off Γ, lacks the crystal's symmetry. For 107 bulk crystals with that warning, the HSE06 gaps were within 0.1 eV of VASP's. Its effect on the slabs is untested.", "warnings": ["MoO₂ is taken to have no magnetic order, and so has no spin here, whether or not r²SCAN would give it a moment.", "Nothing tests how far the two crystals would react in time, or whether this interface could be grown. Other faces, endings or oxygen contents can give very different values."], "caution": "Some of these results are doubtful; see the notes after them.", "substrate": {"formula": "GaP", "space_group": "F-43m", "lattice_lengths_A": [5.434, 5.434, 5.434], "face": "(110)", "cells_in_the_ending": 1, "outer_planes_before_relaxing": "GaP, GaP at 1.9 Å", "on_the_relaxed_bare_face": "each element's outermost atom lies at a depth of 0.0 Å for P and 0.6 Å for Ga", "hse06_gap_eV": 2.21, "r2scan_rvv10_gap_without_spin_orbit_coupling_eV": 1.79, "spin_orbit_coupling_included": true, "bare_ionisation_energy_eV": 5.75, "bare_electron_affinity_eV": 3.53}, "film": {"formula": "MoO2", "space_group": "P2_1/c", "lattice_lengths_A": [5.534, 4.865, 5.636], "face": "(010)", "cells_in_the_ending": 1, "outer_planes_before_relaxing": "O₂, Mo₂ at 1.1 Å, O₂ at 2.1 Å, O₂ at 2.5 Å", "on_the_relaxed_bare_face": "each element's outermost atom lies at a depth of 0.0 Å for O and 1.3 Å for Mo", "note": "The lattice lengths are the unstrained crystal's, and the bare levels the strained film's.", "bare_work_function_eV": 4.82}, "fit": "4 cells of MoO₂(010) on 5 of GaP(110), with [100] along [001], in 104.4 Å² and 220 atoms; the film is strained by −0.9% and −2.3% in the plane and +2.0% along its normal", "values": {"electron_barrier_eV": 1.28, "hole_barrier_eV": 0.93, "work_of_separation_J_per_m2": 0.94, "shortest_distance_across_A": 1.66, "interface_dipole_eV": 0.0}, "standard_errors": {}, "definitions": {"electron_barrier_eV": "The substrate's conduction edge less the Fermi level.", "hole_barrier_eV": "The Fermi level less the substrate's valence edge.", "work_of_separation_J_per_m2": "The energy to part the interface into two relaxed slabs, with the film still strained.", "shortest_distance_across_A": "The shortest distance between an atom of the substrate and one of the film.", "interface_dipole_eV": "How far joining raises the film's levels against the substrate's, from where a common vacuum level puts them."}, "search": ["the learned potential PET-MAD, with D3's dispersion, relaxed 32 placings, and has a work of separation of 0.50 J/m² for this one", "GaP ends, before relaxing and in one cell of its face, in GaP, GaP at 1.9 Å", "MoO₂ ends, before relaxing and in one cell of its face, in O₂, Mo₂ at 1.1 Å, O₂ at 2.1 Å, O₂ at 2.5 Å"], "other_endings": [], "bonding": "shortest distance across 1.66 Å (O–P, the film's atom first); contacts within 1.17 times their covalent radii and 0.7 Å of both atoms' shortest: O–P 1.9 per nm² at 1.66–1.67 Å, O–Ga 4.8 per nm² at 1.89–1.97 Å, Mo–P 1.0 per nm² at 2.53 Å", "structure": {"cell_A": [[0.0, 5.434, 0.0], [-19.214, 0.0, 0.0], [0.0, 0.0, 44.8]], "symbols": "Ga P Ga P Ga P Ga P Ga P Ga P Ga P Ga P Ga P Ga P Ga P Ga P Ga P Ga P Ga P Ga P Ga P Ga P Ga P Ga P Ga P Ga P Ga P Ga P Ga P Ga P Ga P Ga P Ga P Ga P Ga P Ga P Ga P Ga P Ga P Ga P Ga P Ga P Ga P Ga P Ga P Ga P Ga P Ga P Ga P Ga P Ga P Ga P Ga P Ga P O O Mo Mo O O O O Mo Mo O O O O Mo Mo O O O O Mo Mo O O O O Mo Mo O O O O Mo Mo O O O O Mo Mo O O O O Mo Mo O O O O Mo Mo O O O O Mo Mo O O O O Mo Mo O O O O Mo Mo O O O O Mo Mo O O O O Mo Mo O O O O Mo Mo O O O O Mo Mo O O O O Mo Mo O O O O Mo Mo O O O O Mo Mo O O O O Mo Mo O O", "substrate_atoms": 100, "positions_from_the_learned_potential_A": [[-13.46, 2.34, 7.36], [-15.38, 1.2, 6.76], [-15.37, 0.0, 8.81], [-13.45, 4.08, 8.9], [-13.45, 2.7, 10.83], [-15.37, 1.34, 10.79], [-15.37, 0.0, 12.73], [-13.45, 4.08, 12.73], [-13.45, 2.72, 14.65], [-15.37, 1.36, 14.65], [-15.37, 0.0, 16.57], [-13.45, 4.08, 16.57], [-13.45, 2.72, 18.49], [-15.37, 1.36, 18.49], [-15.36, 5.38, 20.34], [-13.44, 4.09, 20.39], [-13.54, 2.8, 22.34], [-15.31, 1.3, 22.22], [-15.2, 0.13, 24.21], [-13.57, 3.88, 24.43], [-9.61, 2.34, 7.36], [-11.53, 1.2, 6.76], [-11.53, 0.0, 8.81], [-9.61, 4.08, 8.9], [-9.61, 2.7, 10.83], [-11.53, 1.34, 10.79], [-11.53, 0.0, 12.73], [-9.61, 4.08, 12.73], [-9.61, 2.72, 14.65], [-11.53, 1.36, 14.65], [-11.53, 0.0, 16.57], [-9.61, 4.08, 16.57], [-9.61, 2.72, 18.49], [-11.53, 1.36, 18.49], [-11.52, 0.0, 20.38], [-9.59, 4.08, 20.48], [-9.64, 2.67, 22.44], [-11.64, 1.45, 22.21], [-11.86, 5.38, 23.91], [-9.77, 4.35, 24.12], [-5.77, 2.34, 7.36], [-7.69, 1.2, 6.76], [-7.69, 0.0, 8.81], [-5.77, 4.08, 8.9], [-5.76, 2.7, 10.83], [-7.69, 1.34, 10.79], [-7.69, 0.0, 12.73], [-5.76, 4.08, 12.73], [-5.76, 2.72, 14.65], [-7.69, 1.36, 14.65], [-7.69, 0.0, 16.57], [-5.76, 4.08, 16.57], [-5.76, 2.72, 18.49], [-7.69, 1.36, 18.49], [-7.66, 0.05, 20.49], [-5.77, 4.06, 20.46], [-5.71, 2.81, 22.52], [-7.65, 1.45, 22.45], [-7.64, 0.18, 24.43], [-5.61, 4.28, 24.4], [-1.93, 2.34, 7.36], [-3.85, 1.2, 6.76], [-3.84, 0.0, 8.81], [-1.92, 4.08, 8.9], [-1.92, 2.7, 10.83], [-3.84, 1.34, 10.79], [-3.84, 0.0, 12.73], [-1.92, 4.08, 12.73], [-1.92, 2.72, 14.65], [-3.84, 1.36, 14.65], [-3.84, 0.0, 16.57], [-1.92, 4.08, 16.57], [-1.92, 2.72, 18.49], [-3.84, 1.36, 18.49], [-3.88, 0.0, 20.41], [-1.94, 4.08, 20.38], [-1.93, 2.66, 22.26], [-3.83, 1.34, 22.33], [-3.51, 5.29, 24.14], [-1.83, 3.69, 24.3], [-17.3, 2.34, 7.36], [-0.01, 1.2, 6.76], [-0.0, 0.0, 8.81], [-17.29, 4.08, 8.9], [-17.29, 2.7, 10.83], [-0.0, 1.34, 10.79], [0.0, 0.0, 12.73], [-17.29, 4.08, 12.73], [-17.29, 2.72, 14.65], [0.0, 1.36, 14.65], [0.0, 0.0, 16.57], [-17.29, 4.08, 16.57], [-17.29, 2.72, 18.49], [0.0, 1.36, 18.49], [-0.01, 5.39, 20.34], [-17.29, 4.04, 20.4], [-17.23, 2.55, 22.23], [-19.21, 1.32, 22.21], [-0.06, 5.05, 23.76], [-17.13, 4.09, 23.98], [-9.54, 0.04, 38.04], [-6.85, 4.5, 37.72], [-8.47, 4.68, 36.68], [-5.84, 3.32, 36.59], [-7.66, 2.99, 35.84], [-5.38, 1.58, 35.75], [-7.76, 0.27, 35.3], [-5.2, 4.42, 35.23], [-8.19, 1.89, 34.22], [-6.11, 0.57, 34.16], [-9.09, 3.48, 33.28], [-6.53, 2.21, 33.17], [-8.95, 0.84, 32.8], [-6.68, 4.82, 32.71], [-8.52, 4.64, 31.77], [-5.77, 3.27, 31.7], [-7.61, 3.07, 30.81], [-5.35, 1.6, 30.7], [-7.75, 0.25, 30.3], [-5.2, 4.41, 30.18], [-8.16, 1.92, 29.32], [-6.11, 0.58, 29.23], [-9.1, 3.51, 28.4], [-6.51, 2.26, 28.27], [-8.9, 0.87, 27.83], [-6.63, 4.88, 27.64], [-8.45, 4.55, 26.91], [-5.79, 3.2, 26.65], [-7.66, 3.09, 25.99], [-5.24, 1.55, 25.76], [-4.73, 2.75, 38.04], [-2.04, 1.78, 37.72], [-3.66, 1.96, 36.68], [-1.04, 0.6, 36.59], [-2.86, 0.28, 35.84], [-0.58, 4.3, 35.75], [-2.95, 2.98, 35.3], [-0.39, 1.71, 35.23], [-3.39, 4.6, 34.22], [-1.31, 3.29, 34.16], [-4.29, 0.76, 33.28], [-1.72, 4.93, 33.17], [-4.14, 3.56, 32.8], [-1.88, 2.11, 32.71], [-3.71, 1.93, 31.77], [-0.97, 0.55, 31.7], [-2.79, 0.36, 30.77], [-0.53, 4.36, 30.66], [-2.97, 2.98, 30.3], [-0.38, 1.75, 30.24], [-3.39, 4.62, 29.3], [-1.31, 3.3, 29.25], [-4.26, 0.82, 28.32], [-1.75, 4.87, 28.13], [-4.12, 3.65, 27.7], [-1.83, 2.13, 27.73], [-3.74, 1.91, 26.9], [-1.03, 0.58, 26.84], [-2.7, 0.76, 25.68], [-18.86, 0.36, 25.48], [-19.14, 0.04, 38.04], [-16.46, 4.5, 37.72], [-18.07, 4.68, 36.68], [-15.45, 3.32, 36.59], [-17.27, 2.99, 35.84], [-14.99, 1.58, 35.75], [-17.36, 0.27, 35.3], [-14.8, 4.42, 35.23], [-17.8, 1.89, 34.22], [-15.72, 0.57, 34.16], [-18.7, 3.48, 33.28], [-16.13, 2.21, 33.17], [-18.55, 0.84, 32.8], [-16.29, 4.82, 32.71], [-18.12, 4.64, 31.77], [-15.38, 3.27, 31.7], [-17.2, 3.11, 30.78], [-14.94, 1.64, 30.64], [-17.32, 0.28, 30.31], [-14.81, 4.44, 30.17], [-17.76, 1.93, 29.31], [-15.69, 0.59, 29.2], [-18.74, 3.45, 28.23], [-16.17, 2.2, 28.08], [-18.57, 0.84, 27.93], [-16.25, 4.86, 27.59], [-18.11, 4.67, 26.95], [-15.35, 3.14, 26.64], [-17.19, 3.43, 25.51], [-14.92, 1.39, 25.65], [-14.34, 2.75, 38.04], [-11.65, 1.78, 37.72], [-13.27, 1.96, 36.68], [-10.64, 0.6, 36.59], [-12.47, 0.28, 35.84], [-10.19, 4.3, 35.75], [-12.56, 2.98, 35.3], [-10.0, 1.71, 35.23], [-12.99, 4.6, 34.22], [-10.91, 3.29, 34.16], [-13.89, 0.76, 33.28], [-11.33, 4.93, 33.17], [-13.75, 3.56, 32.8], [-11.49, 2.11, 32.71], [-13.32, 1.93, 31.77], [-10.57, 0.55, 31.7], [-12.41, 0.36, 30.76], [-10.17, 4.34, 30.7], [-12.58, 2.98, 30.31], [-10.01, 1.72, 30.21], [-13.0, 4.62, 29.28], [-10.94, 3.28, 29.25], [-13.85, 0.75, 28.19], [-11.35, 4.87, 28.14], [-13.75, 3.51, 27.74], [-11.44, 2.12, 27.71], [-13.28, 1.88, 26.77], [-10.53, 0.49, 26.84], [-11.96, 0.94, 25.53], [-10.11, 4.09, 25.75]], "relaxed_positions_A": [[-13.46, 2.34, 7.36], [-15.38, 1.2, 6.76], [-15.37, 0.0, 8.81], [-13.45, 4.08, 8.9], [-13.45, 2.7, 10.83], [-15.37, 1.34, 10.79], [-15.37, 0.0, 12.73], [-13.45, 4.08, 12.73], [-13.45, 2.72, 14.65], [-15.37, 1.36, 14.65], [-15.37, 0.0, 16.57], [-13.45, 4.08, 16.57], [-13.45, 2.72, 18.49], [-15.37, 1.36, 18.49], [-15.32, 5.39, 20.33], [-13.4, 4.11, 20.39], [-13.5, 2.79, 22.32], [-15.28, 1.3, 22.22], [-15.19, 0.08, 24.2], [-13.52, 3.87, 24.4], [-9.61, 2.34, 7.36], [-11.53, 1.2, 6.76], [-11.53, 0.0, 8.81], [-9.61, 4.08, 8.9], [-9.61, 2.7, 10.83], [-11.53, 1.34, 10.79], [-11.53, 0.0, 12.73], [-9.61, 4.08, 12.73], [-9.61, 2.72, 14.65], [-11.53, 1.36, 14.65], [-11.53, 0.0, 16.57], [-9.61, 4.08, 16.57], [-9.61, 2.72, 18.49], [-11.53, 1.36, 18.49], [-11.45, 0.02, 20.41], [-9.55, 4.07, 20.52], [-9.5, 2.78, 22.57], [-11.53, 1.52, 22.23], [-11.87, 5.44, 23.91], [-9.82, 4.41, 24.43], [-5.77, 2.34, 7.36], [-7.69, 1.2, 6.76], [-7.69, 0.0, 8.81], [-5.77, 4.08, 8.9], [-5.76, 2.7, 10.83], [-7.69, 1.34, 10.79], [-7.69, 0.0, 12.73], [-5.76, 4.08, 12.73], [-5.76, 2.72, 14.65], [-7.69, 1.36, 14.65], [-7.69, 0.0, 16.57], [-5.76, 4.08, 16.57], [-5.76, 2.72, 18.49], [-7.69, 1.36, 18.49], [-7.64, 0.07, 20.54], [-5.75, 4.06, 20.47], [-5.71, 2.77, 22.48], [-7.61, 1.37, 22.61], [-7.07, 0.41, 24.85], [-5.46, 4.14, 24.39], [-1.93, 2.34, 7.36], [-3.85, 1.2, 6.76], [-3.84, 0.0, 8.81], [-1.92, 4.08, 8.9], [-1.92, 2.7, 10.83], [-3.84, 1.34, 10.79], [-3.84, 0.0, 12.73], [-1.92, 4.08, 12.73], [-1.92, 2.72, 14.65], [-3.84, 1.36, 14.65], [-3.84, 0.0, 16.57], [-1.92, 4.08, 16.57], [-1.92, 2.72, 18.49], [-3.84, 1.36, 18.49], [-3.85, -0.01, 20.4], [-1.91, 4.07, 20.4], [-1.89, 2.66, 22.3], [-3.79, 1.33, 22.32], [-3.46, 5.23, 24.06], [-1.69, 3.74, 24.34], [-17.3, 2.34, 7.36], [-0.01, 1.2, 6.76], [-0.0, 0.0, 8.81], [-17.29, 4.08, 8.9], [-17.29, 2.7, 10.83], [-0.0, 1.34, 10.79], [0.0, 0.0, 12.73], [-17.29, 4.08, 12.73], [-17.29, 2.72, 14.65], [0.0, 1.36, 14.65], [0.0, 0.0, 16.57], [-17.29, 4.08, 16.57], [-17.29, 2.72, 18.49], [0.0, 1.36, 18.49], [0.02, 5.39, 20.33], [-17.25, 4.07, 20.38], [-17.18, 2.6, 22.21], [-19.16, 1.36, 22.18], [0.02, 5.14, 23.75], [-17.12, 4.11, 24.0], [-9.69, -0.06, 37.99], [-7.01, 4.4, 37.67], [-8.62, 4.59, 36.63], [-6.0, 3.23, 36.54], [-7.82, 2.9, 35.79], [-5.54, 1.49, 35.7], [-7.92, 0.17, 35.25], [-5.36, 4.33, 35.18], [-8.35, 1.79, 34.17], [-6.27, 0.48, 34.11], [-9.25, 3.39, 33.24], [-6.69, 2.12, 33.13], [-9.11, 0.75, 32.75], [-6.84, 4.73, 32.66], [-8.68, 4.55, 31.72], [-5.93, 3.18, 31.65], [-7.77, 2.96, 30.76], [-5.53, 1.5, 30.66], [-7.94, 0.15, 30.24], [-5.36, 4.32, 30.13], [-8.35, 1.83, 29.23], [-6.32, 0.46, 29.16], [-9.21, 3.42, 28.35], [-6.68, 2.14, 28.24], [-9.06, 0.79, 27.66], [-6.79, 4.76, 27.61], [-8.63, 4.54, 26.6], [-5.97, 3.12, 26.65], [-7.81, 2.95, 25.92], [-5.61, 1.39, 25.75], [-4.89, 2.66, 37.99], [-2.2, 1.69, 37.67], [-3.82, 1.87, 36.63], [-1.19, 0.51, 36.54], [-3.02, 0.18, 35.79], [-0.74, 4.21, 35.7], [-3.11, 2.89, 35.25], [-0.55, 1.62, 35.18], [-3.54, 4.51, 34.17], [-1.47, 3.2, 34.11], [-4.44, 0.67, 33.24], [-1.88, 4.84, 33.13], [-4.3, 3.47, 32.75], [-2.04, 2.02, 32.66], [-3.87, 1.84, 31.72], [-1.13, 0.46, 31.65], [-2.96, 0.27, 30.73], [-0.69, 4.27, 30.61], [-3.12, 2.9, 30.27], [-0.55, 1.66, 30.17], [-3.54, 4.53, 29.25], [-1.48, 3.22, 29.19], [-4.45, 0.7, 28.28], [-1.92, 4.8, 28.08], [-4.28, 3.53, 27.67], [-2.04, 2.03, 27.68], [-3.97, 1.8, 26.86], [-1.24, 0.52, 26.75], [-2.83, 0.88, 25.54], [-18.93, 0.39, 25.54], [-19.3, -0.06, 37.99], [-16.61, 4.4, 37.67], [-18.23, 4.59, 36.63], [-15.6, 3.23, 36.54], [-17.43, 2.9, 35.79], [-15.15, 1.49, 35.7], [-17.52, 0.17, 35.25], [-14.96, 4.33, 35.18], [-17.95, 1.79, 34.17], [-15.88, 0.48, 34.11], [-18.85, 3.39, 33.24], [-16.29, 2.12, 33.13], [-18.71, 0.75, 32.75], [-16.45, 4.73, 32.66], [-18.28, 4.55, 31.72], [-15.54, 3.18, 31.65], [-17.37, 3.01, 30.73], [-15.11, 1.55, 30.61], [-17.49, 0.2, 30.27], [-14.98, 4.36, 30.13], [-17.94, 1.82, 29.25], [-15.85, 0.52, 29.17], [-18.9, 3.31, 28.14], [-16.34, 2.14, 28.07], [-18.76, 0.67, 27.9], [-16.45, 4.83, 27.54], [-18.22, 4.54, 26.89], [-15.47, 3.05, 26.62], [-17.28, 3.32, 25.46], [-15.02, 1.36, 25.59], [-14.5, 2.66, 37.99], [-11.81, 1.69, 37.67], [-13.43, 1.87, 36.63], [-10.8, 0.51, 36.54], [-12.63, 0.18, 35.79], [-10.35, 4.21, 35.7], [-12.72, 2.89, 35.25], [-10.16, 1.62, 35.18], [-13.15, 4.51, 34.17], [-11.07, 3.2, 34.11], [-14.05, 0.67, 33.24], [-11.49, 4.84, 33.13], [-13.91, 3.47, 32.75], [-11.65, 2.02, 32.66], [-13.48, 1.84, 31.72], [-10.73, 0.46, 31.65], [-12.58, 0.27, 30.74], [-10.33, 4.24, 30.67], [-12.71, 2.89, 30.26], [-10.17, 1.61, 30.14], [-13.13, 4.52, 29.27], [-11.05, 3.2, 29.19], [-14.02, 0.67, 28.19], [-11.5, 4.85, 28.17], [-13.9, 3.46, 27.73], [-11.62, 2.05, 27.7], [-13.44, 1.82, 26.8], [-10.75, 0.4, 26.82], [-12.14, 0.97, 25.52], [-10.45, 3.84, 25.86]], "largest_force_eV_per_A": 0.064}, "notes_on_the_results": {"warnings": ["The joined cell has rearranged, moving an atom of O in MoO₂ by 1.8 Å, and another search could end elsewhere.", "Alone, the slab of MoO₂ has rearranged, moving an atom of O by 1.3 Å. Its bare levels are that slab's, and the work is measured against it."]}, "run_times": ["structure search with the learned potential PET-MAD and D3 (220 atoms): 445 s on 16 vCPUs (Intel Xeon).", "r²SCAN+rVV10 potentials and edges of a bulk crystal in our DFT code (2 atoms): 3 s on 16 vCPUs (AMD EPYC).", "HSE06 band edges of a bulk crystal in our DFT code (2 atoms): 8 s on 16 vCPUs (Intel Xeon).", "r²SCAN+rVV10 relaxation of a slab in our DFT code, 4 runs (100 to 220 atoms): 93 to 3,812 s each on 16 vCPUs (AMD EPYC).", "r²SCAN+rVV10 single point of a slab in our DFT code (220 atoms): 383 s on 60 vCPUs (Intel Xeon).", "r²SCAN+rVV10 single point of a slab in our DFT code, 2 runs (100 to 120 atoms): 90 to 108 s each on 16 vCPUs (AMD EPYC)."]}